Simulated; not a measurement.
{"formula": "La6Mg23Ir", "space_group": "Fm-3m", "property": "Bader charges", "method": {"name": "r²SCAN, with Bader's analysis of the density", "program": "our DFT code", "known_error": "In our tests on over 100 crystals, our DFT code's and VASP's mean charges of an element differed by 0.01 e in the median, and by about 0.3 e at most, in perchlorates, where our DFT code's match a calculation with all the electrons."}, "notes": ["Sites are numbered by element in the order of the structure's list, and are given only where an element's atoms differ by 0.05 e or more.", "A Bader charge is not an oxidation state: in a salt it's usually smaller, and in an alloy it also counts how the atoms share the space.", "Our own script averages the atoms' charges, and gives any maximum of the density on a bond between two like atoms of a non-metal or metalloid to those atoms.", "Electrons between the atoms, as in an electride, count as an atom's unless the density has a maximum there.", "The values leave out spin–orbit coupling."], "values": {"mean_charges_e": {"La": 1.13, "Mg": -0.16, "Ir": -2.08}, "charges_of_unlike_sites_e": {"Mg1": -0.19, "Mg2": -0.06, "Mg3": 0.21, "Mg4": -0.59}, "mean_basin_volumes_Å3": {"La": 28.8, "Mg": 24.7, "Ir": 33.7}, "electrons_outside_the_atoms_per_formula_unit": 1.07}, "structure": {"cell": {"a": 14.648}, "sites": [["La", "24e", 0.3024, 0, 0], ["Mg", "4a", 0, 0, 0], ["Mg", "24d", 0, 0.25, 0.25], ["Mg", "32f", 0.1215, 0.1215, 0.1215], ["Mg", "32f", 0.3263, 0.3263, 0.3263], ["Ir", "4b", 0.5, 0.5, 0.5]], "relaxed_in": "r²SCAN", "starting_structure": "a guess, made by putting other elements into another crystal's structure, and relaxing or resizing it with learned potentials"}, "ground_state": {"method": "r²SCAN", "program": "our DFT code", "energy_above_hull_meV_per_atom": 0, "magnetic_order": "none"}, "notes_on_the_results": {"notes": ["The density has maxima away from the nuclei, whose 1.07 electrons per formula unit belong to no atom."]}, "run_times": {"this_property": ["Our DFT code, r²SCAN single point with Bader charges (30 atoms, 5×5×5 k-mesh): 46 s on 16 vCPUs (Intel Xeon)."]}}